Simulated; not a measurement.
{"material": "I4₁md TaP(101) on P3₁21 BaZnO₂(10-10)", "family": "metals on semiconductors and insulators", "design": {"substrate": "BaZnO2", "film": "TaP", "fit": 1}, "method": "One abrupt interface between two stoichiometric slabs in vacuum, at 0 K, with the film strained to the substrate. Indices are on the axes of each space group's standard setting. Each crystal was relaxed beforehand in r²SCAN+rVV10 in VASP. The learned potential PET-MAD ranked its faces and endings, and with D3 chose the arrangement, and but for magnetic metals and some other magnets set the film's thinning and inner displacements and each slab's far face, which DFT holds as they are. r²SCAN+rVV10 in our DFT code (PAW, 480 eV, dipole correction) relaxed up to 6 Å on each side of the interface, and the same atoms of each slab alone, for up to three pairs of endings. The values are those of the pair with the highest work of separation less the cost of its two cuts, which is the potential's less what the bare slabs gain in DFT. Band edges are those of the unstrained bulk crystals in HSE06, plus any spin–orbit shift from r²SCAN in VASP, lined up by the atoms' potentials in each slab's middle, and followed to the interface along any field there.", "check_against_measurements": {"summary": "The barriers were compared with published measurements on 249 pairs, whatever face was measured and with a pair's two barriers related by its measured gap, and were 0.45 eV off for electrons and 0.53 for holes (root mean square), with the largest misses on wide gaps. Their differences between two substrates under one metal beat predicting none, though for electrons only narrowly without the gaps of over 5 eV, but those between two metals on one substrate didn't: they were 0.44 eV off against 0.38, though 70% of those measured at 0.2 eV or more had the right sign. The works were compared with those of 62 pairs, mostly from liquid drops on ceramics or glass and then raised by 28% (the median by which the solid metals' calculated surface energies exceed their liquids' measured surface tensions), and were 0.76 J/m² too high on average, most of all on nitrides, SiC and diamond, and their differences were worse than predicting none (1.04 against 0.54 J/m²). The dipole is unchecked. Where two metals' barriers were calculated to differ by 0.65 eV or more, the measured difference was typically a third of that, so a ranking of metals is the calculation's, and may not hold in real contacts. The 25 electron barriers that were calculated at 0.6 eV or less, with 1.5 eV or more for holes, were 0.5 eV too low on average. About a fifth of the library was added after this comparison: most of its magnets, ordered alloys and semimetals, every crystal of over 24 atoms, and those with Pr, Nd or a noble gas. Eleven electron barriers with those metals, seven of them Cr's, were then 0.77 eV off, or 0.43 without Cr on BN, which was 2.2 eV too low. Three more were stopped unfinished.", "properties": {"electron barrier": {"bar": "missed, with an error in a change of substrate of 0.63 eV, against a bar of 0.40 and 1.31 for predicting no change", "least_change_taken_as_resolved": "0.65 eV"}, "hole barrier": {"bar": "missed, with an error in a change of substrate of 0.80 eV, against a bar of 0.40 and 1.71 for predicting no change", "least_change_taken_as_resolved": "0.8 eV"}}, "failed": {"a barrier's change between two metals on one substrate": "an error of 0.44 eV, against a bar of 0.40 and 0.38 for predicting no change", "work of separation": "an error in a change of 1.04 J/m², against a bar of 0.45 and 0.54 for predicting no change"}}, "known_limit": "Against measurements of liquid metals on crystals with a gap, this method's works of separation did worse than predicting no change. They are those of ideal, clean faces, and can be many times the measured ones, above all on diamond, SiC and nitrides.", "warnings": ["Nothing tests how far the two crystals would react in time, or whether this interface could be grown. Other faces, endings or oxygen contents can give very different values."], "caution": "Some of these results are doubtful; see the notes after them.", "substrate": {"formula": "BaZnO2", "space_group": "P3_121", "lattice_lengths_A": [5.863, 5.863, 6.701], "face": "(10-10)", "cells_in_the_ending": 1, "outer_planes_before_relaxing": "O, BaZn at 0.6 Å, O at 1.3 Å, BaO at 2.3 Å", "on_the_relaxed_bare_face": "each element's outermost atom lies at a depth of 0.0 Å for O, 0.3 Å for Ba and 0.6 Å for Zn", "hse06_gap_eV": 3.98, "r2scan_rvv10_gap_without_spin_orbit_coupling_eV": 2.82, "spin_orbit_coupling_included": true, "bare_ionisation_energy_eV": 5.36, "bare_electron_affinity_eV": 1.38}, "film": {"formula": "TaP", "space_group": "I4_1md", "lattice_lengths_A": [3.318, 3.318, 11.35], "face": "(101)", "cells_in_the_ending": 1, "outer_planes_before_relaxing": "P, Ta at 0.5 Å, Ta at 1.3 Å, P at 2.4 Å", "on_the_relaxed_bare_face": "each element's outermost atom lies at a depth of 0.0 Å for P and 0.6 Å for Ta", "note": "The lattice lengths are the unstrained crystal's, and the bare levels the strained film's.", "bare_work_function_eV": 4.68}, "fit": "4 cells of TaP(101) on 2 of BaZnO₂(10-10), with [010] along [0001], in 78.6 Å² and 160 atoms; the film is strained by +1.0% and −0.8% in the plane and +0.1% along its normal", "values": {"electron_barrier_eV": 0.45, "hole_barrier_eV": 3.53, "work_of_separation_J_per_m2": 2.23, "shortest_distance_across_A": 1.9, "interface_dipole_eV": 2.85}, "standard_errors": {}, "definitions": {"electron_barrier_eV": "The substrate's conduction edge less the Fermi level.", "hole_barrier_eV": "The Fermi level less the substrate's valence edge.", "work_of_separation_J_per_m2": "The energy to part the interface into two relaxed slabs, with the film still strained.", "shortest_distance_across_A": "The shortest distance between an atom of the substrate and one of the film.", "interface_dipole_eV": "How far joining raises the film's levels against the substrate's, from where a common vacuum level puts them."}, "search": ["the learned potential PET-MAD, with D3's dispersion, relaxed 96 placings of 6 pairs of endings, and has a work of separation of 2.49 J/m² for this one", "BaZnO₂ ends, before relaxing and in one cell of its face, in O, BaZn at 0.6 Å, O at 1.3 Å, BaO at 2.3 Å", "TaP ends, before relaxing and in one cell of its face, in P, Ta at 0.5 Å, Ta at 1.3 Å, P at 2.4 Å"], "other_endings": ["in the same DFT with BaZnO₂ ending in ZnO, ZnO at 0.8 Å, BaO at 1.3 Å, O at 2.3 Å, which ranks 0.29 J/m² behind: electron barrier 1.10 eV, hole barrier 2.88 eV, dipole +1.34 eV and work of separation 1.91 J/m², with a bare ionisation energy of 6.23 eV for BaZnO₂ and P–O nearest across (its joined cell's furthest atom, of Zn, moved 1.22 Å; less sure, for a rearranged joined cell and the start of a reaction or of mixing)", "in the same DFT with TaP ending in P, P at 0.8 Å, Ta at 1.3 Å, Ta at 2.1 Å, which ranks 0.67 J/m² behind: electron barrier 1.95 eV, hole barrier 2.03 eV, dipole +2.29 eV and work of separation 1.73 J/m², with a bare work function of 5.62 eV for TaP and P–O nearest across (its joined cell's furthest atom, of O, moved 1.55 Å; less sure, for a rearranged joined cell and the start of a reaction or of mixing)"], "bonding": "shortest distance across 1.90 Å (Ta–O, the film's atom first); contacts within 1.17 times their covalent radii and 0.7 Å of both atoms' shortest: Ta–O 5.1 per nm² at 1.90–2.02 Å, P–Zn 1.3 per nm² at 2.62 Å, Ta–Zn 2.5 per nm² at 2.74–2.76 Å, P–Ba 3.8 per nm² at 3.04–3.19 Å, Ta–Ba 2.5 per nm² at 3.47–3.50 Å", "structure": {"cell_A": [[0.0, 6.701, 0.0], [-11.726, 0.0, 0.0], [0.0, 0.0, 46.08]], "symbols": "O Ba Zn O O Zn Ba O O Ba Zn O O Ba Zn O O Zn Ba O O Ba Zn O O Ba Zn O O Zn Ba O O Ba Zn O O Ba Zn O O Zn Ba O O Ba Zn O O Ba Zn O O Zn Ba O O Ba Zn O O Ba Zn O O Zn Ba O O Ba Zn O O Ba Zn O O Zn Ba O O Ba Zn O O Ba Zn O O Zn Ba O O Ba Zn O P Ta Ta P P Ta Ta P P Ta Ta P P Ta Ta P P Ta Ta P P Ta Ta P P Ta Ta P P Ta Ta P P Ta Ta P P Ta Ta P P Ta Ta P P Ta Ta P P Ta Ta P P Ta Ta P P Ta Ta P P Ta Ta P", "substrate_atoms": 96, "positions_from_the_learned_potential_A": [[-1.63, 4.74, 6.94], [-5.0, 4.15, 6.9], [-4.77, 1.0, 7.87], [-0.45, 1.94, 7.6], [-3.45, 2.29, 8.35], [-1.8, 3.29, 8.17], [-1.9, 6.57, 8.56], [-4.56, 6.04, 8.68], [-0.91, 4.14, 9.81], [-5.02, 2.34, 10.5], [-5.42, 5.52, 10.36], [-0.73, 0.28, 11.06], [-4.54, 4.75, 11.91], [-1.92, 4.47, 12.15], [-1.72, 1.12, 12.5], [-3.44, 1.96, 12.54], [-0.51, 2.51, 13.33], [-4.65, 3.35, 13.37], [-4.85, 0.0, 13.72], [-1.6, 6.42, 13.96], [-3.75, 4.19, 14.84], [-2.03, 2.23, 15.47], [-2.43, 5.58, 15.47], [-3.75, 0.28, 16.11], [-1.6, 4.75, 16.99], [-4.85, 4.47, 17.23], [-4.65, 1.12, 17.58], [-0.51, 1.96, 17.62], [-3.44, 2.51, 18.41], [-1.72, 3.35, 18.45], [-1.92, 0.0, 18.8], [-4.54, 6.42, 19.04], [-0.82, 4.19, 19.92], [-4.96, 2.23, 20.55], [-5.36, 5.58, 20.55], [-0.89, 0.24, 21.13], [-4.6, 4.86, 22.21], [-1.99, 4.52, 22.2], [-1.83, 1.02, 22.57], [-3.43, 2.08, 22.82], [-0.52, 2.45, 23.18], [-4.69, 3.42, 23.62], [-5.08, 0.11, 24.0], [-1.74, 6.33, 24.06], [-4.13, 3.77, 25.55], [-2.01, 2.32, 25.26], [-2.11, 5.82, 25.91], [-3.66, 0.53, 25.98], [-7.5, 4.74, 6.94], [-10.86, 4.15, 6.9], [-10.63, 1.0, 7.87], [-6.31, 1.94, 7.6], [-9.31, 2.29, 8.35], [-7.67, 3.29, 8.17], [-7.77, 6.57, 8.56], [-10.42, 6.04, 8.68], [-6.78, 4.14, 9.81], [-10.88, 2.34, 10.5], [-11.28, 5.52, 10.36], [-6.6, 0.28, 11.06], [-10.4, 4.75, 11.91], [-7.78, 4.47, 12.15], [-7.58, 1.12, 12.5], [-9.3, 1.96, 12.54], [-6.37, 2.51, 13.33], [-10.51, 3.35, 13.37], [-10.71, 0.0, 13.72], [-7.47, 6.42, 13.96], [-9.61, 4.19, 14.84], [-7.89, 2.23, 15.47], [-8.29, 5.58, 15.47], [-9.61, 0.28, 16.11], [-7.47, 4.75, 16.99], [-10.71, 4.47, 17.23], [-10.51, 1.12, 17.58], [-6.37, 1.96, 17.62], [-9.3, 2.51, 18.41], [-7.58, 3.35, 18.45], [-7.78, 0.0, 18.8], [-10.4, 6.42, 19.04], [-6.68, 4.19, 19.92], [-10.82, 2.23, 20.55], [-11.22, 5.58, 20.55], [-6.74, 0.28, 21.22], [-10.47, 4.97, 22.23], [-7.86, 4.64, 22.07], [-7.67, 1.21, 22.68], [-9.26, 2.29, 22.7], [-6.37, 2.6, 23.25], [-10.67, 3.43, 23.34], [-10.72, 0.18, 24.11], [-7.77, 6.51, 24.09], [-9.6, 5.31, 25.88], [-7.81, 3.53, 25.21], [-8.06, 0.14, 25.99], [-9.56, 1.86, 25.85], [-6.57, 2.02, 39.18], [-10.39, 3.69, 37.95], [-7.06, 3.69, 37.33], [-8.91, 2.01, 36.85], [-5.77, 2.02, 35.92], [-9.33, 3.69, 34.92], [-6.19, 3.69, 34.11], [-7.99, 2.01, 33.59], [-4.83, 2.01, 32.8], [-8.4, 3.69, 31.75], [-5.23, 3.69, 30.94], [-7.04, 2.01, 30.46], [-9.74, 3.67, 29.62], [-7.43, 3.69, 28.66], [-10.09, 1.97, 27.67], [-6.16, 1.98, 27.28], [-0.7, 3.69, 39.18], [-4.53, 5.36, 37.95], [-1.19, 5.37, 37.33], [-3.05, 3.69, 36.85], [-11.64, 3.69, 35.92], [-3.47, 5.36, 34.92], [-0.33, 5.37, 34.11], [-2.13, 3.69, 33.59], [-10.69, 3.69, 32.8], [-2.55, 5.36, 31.73], [-11.1, 5.36, 30.95], [-1.18, 3.7, 30.44], [-3.9, 5.33, 29.6], [-1.6, 5.32, 28.58], [-4.35, 3.8, 27.51], [-0.2, 3.69, 27.3], [-6.57, 5.37, 39.18], [-10.39, 0.34, 37.95], [-7.06, 0.34, 37.33], [-8.91, 5.36, 36.85], [-5.77, 5.37, 35.92], [-9.33, 0.34, 34.92], [-6.19, 0.34, 34.11], [-7.99, 5.36, 33.59], [-4.83, 5.36, 32.8], [-8.4, 0.34, 31.75], [-5.22, 0.35, 30.94], [-7.03, 5.37, 30.46], [-9.76, 0.34, 29.63], [-7.46, 0.35, 28.66], [-10.1, 5.36, 27.71], [-6.22, 5.44, 27.24], [-0.7, 0.34, 39.18], [-4.53, 2.01, 37.95], [-1.19, 2.02, 37.33], [-3.05, 0.34, 36.85], [-11.64, 0.34, 35.92], [-3.47, 2.01, 34.92], [-0.33, 2.02, 34.11], [-2.13, 0.34, 33.59], [-10.69, 0.34, 32.8], [-2.55, 2.01, 31.73], [-11.11, 2.01, 30.95], [-1.19, 0.32, 30.42], [-3.89, 2.08, 29.53], [-1.53, 2.03, 28.66], [-4.29, 0.31, 27.74], [-0.29, 0.32, 27.27]], "relaxed_positions_A": [[-1.63, 4.74, 6.94], [-5.0, 4.15, 6.9], [-4.77, 1.0, 7.87], [-0.45, 1.94, 7.6], [-3.45, 2.29, 8.35], [-1.8, 3.29, 8.17], [-1.9, 6.57, 8.56], [-4.56, 6.04, 8.68], [-0.91, 4.14, 9.81], [-5.02, 2.34, 10.5], [-5.42, 5.52, 10.36], [-0.73, 0.28, 11.06], [-4.54, 4.75, 11.91], [-1.92, 4.47, 12.15], [-1.72, 1.12, 12.5], [-3.44, 1.96, 12.54], [-0.51, 2.51, 13.33], [-4.65, 3.35, 13.37], [-4.85, 0.0, 13.72], [-1.6, 6.42, 13.96], [-3.75, 4.19, 14.84], [-2.03, 2.23, 15.47], [-2.43, 5.58, 15.47], [-3.75, 0.28, 16.11], [-1.6, 4.75, 16.99], [-4.85, 4.47, 17.23], [-4.65, 1.12, 17.58], [-0.51, 1.96, 17.62], [-3.44, 2.51, 18.41], [-1.72, 3.35, 18.45], [-1.92, 0.0, 18.8], [-4.54, 6.42, 19.04], [-0.82, 4.19, 19.92], [-4.96, 2.23, 20.55], [-5.36, 5.58, 20.55], [-0.89, 0.25, 21.11], [-4.59, 4.85, 22.18], [-1.99, 4.51, 22.22], [-1.82, 1.01, 22.58], [-3.43, 2.07, 22.76], [-0.51, 2.47, 23.15], [-4.69, 3.4, 23.61], [-5.05, 0.08, 24.01], [-1.78, 6.32, 24.07], [-4.16, 3.8, 25.49], [-1.99, 2.41, 25.24], [-2.18, 5.87, 25.96], [-3.64, 0.65, 26.0], [-7.5, 4.74, 6.94], [-10.86, 4.15, 6.9], [-10.63, 1.0, 7.87], [-6.31, 1.94, 7.6], [-9.31, 2.29, 8.35], [-7.67, 3.29, 8.17], [-7.77, 6.57, 8.56], [-10.42, 6.04, 8.68], [-6.78, 4.14, 9.81], [-10.88, 2.34, 10.5], [-11.28, 5.52, 10.36], [-6.6, 0.28, 11.06], [-10.4, 4.75, 11.91], [-7.78, 4.47, 12.15], [-7.58, 1.12, 12.5], [-9.3, 1.96, 12.54], [-6.37, 2.51, 13.33], [-10.51, 3.35, 13.37], [-10.71, 0.0, 13.72], [-7.47, 6.42, 13.96], [-9.61, 4.19, 14.84], [-7.89, 2.23, 15.47], [-8.29, 5.58, 15.47], [-9.61, 0.28, 16.11], [-7.47, 4.75, 16.99], [-10.71, 4.47, 17.23], [-10.51, 1.12, 17.58], [-6.37, 1.96, 17.62], [-9.3, 2.51, 18.41], [-7.58, 3.35, 18.45], [-7.78, 0.0, 18.8], [-10.4, 6.42, 19.04], [-6.68, 4.19, 19.92], [-10.82, 2.23, 20.55], [-11.22, 5.58, 20.55], [-6.74, 0.29, 21.17], [-10.48, 4.93, 22.2], [-7.86, 4.64, 22.08], [-7.65, 1.2, 22.69], [-9.26, 2.26, 22.63], [-6.37, 2.62, 23.16], [-10.63, 3.4, 23.37], [-10.75, 0.17, 24.1], [-7.71, 6.5, 24.08], [-9.63, 5.29, 25.81], [-7.8, 3.55, 25.19], [-8.14, 0.16, 25.99], [-9.53, 1.83, 25.79], [-6.51, 2.01, 39.18], [-10.33, 3.68, 37.95], [-7.0, 3.68, 37.33], [-8.86, 2.0, 36.85], [-5.72, 2.01, 35.92], [-9.27, 3.68, 34.92], [-6.13, 3.68, 34.11], [-7.93, 2.0, 33.59], [-4.77, 2.0, 32.8], [-8.36, 3.69, 31.74], [-5.18, 3.68, 30.93], [-6.98, 2.01, 30.47], [-9.69, 3.66, 29.6], [-7.39, 3.68, 28.66], [-10.01, 1.96, 27.66], [-6.14, 2.02, 27.27], [-0.65, 3.68, 39.18], [-4.47, 5.35, 37.95], [-1.14, 5.36, 37.33], [-2.99, 3.68, 36.85], [-11.58, 3.68, 35.92], [-3.41, 5.35, 34.92], [-0.27, 5.36, 34.11], [-2.07, 3.68, 33.59], [-10.64, 3.68, 32.8], [-2.5, 5.35, 31.72], [-11.04, 5.35, 30.95], [-1.12, 3.69, 30.44], [-3.84, 5.32, 29.56], [-1.54, 5.32, 28.55], [-4.35, 3.83, 27.51], [-0.12, 3.65, 27.3], [-6.51, 5.36, 39.18], [-10.33, 0.33, 37.95], [-7.0, 0.33, 37.33], [-8.86, 5.35, 36.85], [-5.72, 5.36, 35.92], [-9.27, 0.33, 34.92], [-6.13, 0.33, 34.11], [-7.93, 5.36, 33.59], [-4.77, 5.35, 32.8], [-8.36, 0.33, 31.74], [-5.16, 0.35, 30.92], [-6.98, 5.37, 30.46], [-9.72, 0.32, 29.59], [-7.43, 0.36, 28.65], [-10.03, 5.32, 27.68], [-6.22, 5.44, 27.21], [-0.65, 0.33, 39.18], [-4.47, 2.0, 37.95], [-1.14, 2.01, 37.33], [-2.99, 0.33, 36.85], [-11.58, 0.33, 35.92], [-3.41, 2.0, 34.92], [-0.27, 2.01, 34.11], [-2.07, 0.33, 33.59], [-10.64, 0.33, 32.8], [-2.51, 2.0, 31.71], [-11.06, 2.0, 30.94], [-1.14, 0.3, 30.42], [-3.83, 2.06, 29.48], [-1.45, 2.01, 28.65], [-4.3, 0.3, 27.74], [-0.23, 0.33, 27.26]], "largest_force_eV_per_A": 0.038}, "notes_on_the_results": {"warnings": ["TaP has few states at its Fermi level, which its faces, strain or doping can therefore move, and it's calculated without spin–orbit coupling.", "The joined cell has rearranged, moving an atom of O in BaZnO₂ by 1.6 Å, and another search could end elsewhere.", "The crystals have begun to react or mix, and the values include that. These atoms have lost at least half of their shortest bonds to their own crystal, and are bonded to the other: 2 O of BaZnO₂ (from Zn to Ta)."]}, "run_times": ["structure search with the learned potential PET-MAD and D3 (160 atoms): 757 s on 16 vCPUs (AMD EPYC).", "r²SCAN+rVV10 potentials and edges of a bulk crystal in our DFT code (12 atoms): 10 s on 16 vCPUs (Intel Xeon).", "HSE06 band edges of a bulk crystal in our DFT code (12 atoms): 13 s on 16 vCPUs (AMD EPYC).", "r²SCAN+rVV10 relaxation of a slab in our DFT code, 7 runs (64 to 160 atoms): 85 to 1,073 s each on 16 vCPUs (AMD EPYC, Intel Xeon).", "r²SCAN+rVV10 single point of a slab in our DFT code, 3 runs (160 atoms): 268 to 595 s each on 60 vCPUs (AMD EPYC, Intel Xeon).", "r²SCAN+rVV10 single point of a slab in our DFT code, 4 runs (64 to 96 atoms): 41 to 181 s each on 16 vCPUs (AMD EPYC)."]}